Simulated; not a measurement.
{"formula": "Zn4MnTe5", "space_group": "Cm", "property": "Bader charges", "method": {"name": "r²SCAN+rVV10, with Bader's analysis of the density", "program": "our DFT code", "known_error": "In our tests on over 100 crystals, our DFT code's and VASP's mean charges of an element differed by 0.01 e in the median, and by about 0.3 e at most, in perchlorates, where our DFT code's match a calculation with all the electrons."}, "notes": ["Sites are numbered by element in the order of the structure's list, and are given only where an element's atoms differ by 0.05 e or more.", "A Bader charge is not an oxidation state: in a salt it's usually smaller, and in an alloy it also counts how the atoms share the space.", "Our own script averages the atoms' charges, and gives any maximum of the density on a bond between two like atoms of a non-metal or metalloid to those atoms.", "The values leave out spin–orbit coupling.", "The remaining notes are on the crystal's structure and ground state.", "Without a U, the gap in r²SCAN+rVV10 of a compound with moments on an open d shell can be several times too narrow.", "With spin–orbit coupling a gap in r²SCAN+rVV10 is usually too narrow, so it needn't be nearer the real one than the gap without.", "r²SCAN+rVV10 can choose the wrong magnetic order, or give one to a crystal that really has none."], "caution": "The crystal's structure or ground state is in some doubt; see the notes after the results.", "structure": {"cell": {"a": 14.362, "b": 4.313, "c": 10.618, "beta": 119.38}, "sites": [["Zn", "2a", 0, 0, 0], ["Zn", "2a", 0.1998, 0, 0.7959], ["Zn", "2a", 0.403, 0, 0.6063], ["Zn", "2a", 0.6041, 0, 0.4026], ["Mn", "2a", 0.802, 0, 0.2013], ["Te", "2a", 0.0065, 0, 0.2525], ["Te", "2a", 0.1969, 0, 0.0425], ["Te", "2a", 0.4003, 0, 0.8526], ["Te", "2a", 0.6002, 0, 0.6486], ["Te", "2a", 0.8039, 0, 0.458]], "relaxed_in": "r²SCAN+rVV10", "starting_structure": "a guess, made by putting other elements into another crystal's structure, and relaxing or resizing it with learned potentials"}, "values": {"mean_charges_e": {"Zn": 0.6, "Mn": 0.96, "Te": -0.67}, "charges_of_unlike_sites_e": {"Te1": -0.69, "Te2": -0.78, "Te3": -0.59, "Te4": -0.59, "Te5": -0.69}, "mean_basin_volumes_Å3": {"Zn": 16.9, "Mn": 17.0, "Te": 40.4}}, "ground_state": {"method": "r²SCAN+rVV10", "program": "our DFT code", "energy_above_hull_meV_per_atom": 11, "magnetic_order": "antiferromagnetic"}, "notes_on_the_results": {"notes": ["The remaining notes are on the crystal's structure and ground state.", "The ground state's band edges weren't searched for again with spin–orbit coupling, so its gap with that may be too wide."]}, "run_times": {"this_property": ["Our DFT code, r²SCAN+rVV10 single point with Bader charges (20 atoms, 80 k-points, spin-polarised): 1.9 min on 16 vCPUs (AMD EPYC)."]}}